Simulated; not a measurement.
{"formula": "KP5", "space_group": "Pmc2_1", "property": "Bader charges", "method": {"name": "r²SCAN+rVV10, with Bader's analysis of the density", "program": "our DFT code", "known_error": "In our tests on over 100 crystals, our DFT code's and VASP's mean charges of an element differed by 0.01 e in the median, and by about 0.3 e at most, in perchlorates, where our DFT code's match a calculation with all the electrons."}, "notes": ["Sites are numbered by element in the order of the structure's list, and are given only where an element's atoms differ by 0.05 e or more.", "A Bader charge is not an oxidation state: in a salt it's usually smaller, and in an alloy it also counts how the atoms share the space.", "Our own script averages the atoms' charges, and gives any maximum of the density on a bond between two like atoms of a non-metal or metalloid to those atoms.", "The remaining notes are on the crystal's structure and ground state.", "The gap in r²SCAN+rVV10 is typically 20 to 30% too narrow, by our tests."], "caution": "The crystal's structure or ground state is in some doubt; see the notes after the results.", "values": {"mean_charges_e": {"K": 0.81, "P": -0.16}, "charges_of_unlike_sites_e": {"P1": -0.32, "P2": -0.08, "P3": -0.08, "P4": -0.37, "P5": -0.07, "P6": -0.07, "P7": -0.15, "P8": -0.17}, "mean_basin_volumes_Å3": {"K": 21.9, "P": 24.3}}, "structure": {"cell": {"a": 6.528, "b": 7.056, "c": 12.475}, "sites": [["K", "2a", 0, 0.0116, 0], ["K", "2b", 0.5, 0.1822, 0.1595], ["P", "2a", 0, 0.3438, 0.2031], ["P", "2a", 0, 0.3802, 0.3737], ["P", "2a", 0, 0.3584, 0.6647], ["P", "2b", 0.5, 0.189, 0.5211], ["P", "2b", 0.5, 0.3825, 0.3882], ["P", "2b", 0.5, 0.3665, 0.6651], ["P", "4c", 0.2442, 0.4123, 0.9132], ["P", "4c", 0.2492, 0.2333, 0.7618]], "relaxed_in": "r²SCAN+rVV10", "starting_structure": "a guess, made by putting other elements into another crystal's structure, and relaxing or resizing it with learned potentials"}, "ground_state": {"method": "r²SCAN+rVV10", "program": "our DFT code", "energy_above_hull_meV_per_atom": 0, "magnetic_order": "none"}, "notes_on_the_results": {"notes": ["The remaining notes are on the crystal's structure and ground state.", "Only estimates put some other structures of this formula higher, so one may still be lower. They rest partly on a stored DFT result in our DFT code's r²SCAN, shifted by a fit to the scale of our DFT code's r²SCAN+rVV10, and partly on a structure that a learned potential relaxed, and DFT didn't."]}, "run_times": {"this_property": ["Our DFT code, r²SCAN+rVV10 single point with Bader charges (24 atoms, 64 k-points): 10 s on 16 vCPUs (AMD EPYC)."]}}